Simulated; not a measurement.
{"reaction": "ZnCl2 + SiCl3 → ZnCl + SiCl4", "what": "Abstraction in the gas: SiCl3 takes Cl from Zn.", "about": "One reaction of two uncharged molecules in the gas. The first is a precursor for atomic layer or chemical vapour deposition, a fragment of one or the product of its earlier exchanges, and the other a co-reactant, etchant, by-product or radical that it may meet. Such reactions run where doses overlap, and are only analogues of those on a surface. The reaction was listed by rule, so the same pair may react faster in another way, and its molecules may never have been made. Each is taken as a monomer, though some, such as BH3 and many of Al's, dimerise. Formulas show which atoms are joined, and no multiple bonds.", "method": {"program": "PySCF 2.15.1, in Gaussian basis sets with density fitting. Elements beyond Kr have scalar-relativistic core potentials, and lighter ones no relativity.", "search": "The learned potential OrbMol-v2 searched each molecule's shapes, conformers and spins. It sought the path from random guesses with the bonds half made, and by drawing the free molecules together, and followed each saddle down on both sides. Isomers of one complex are taken to interconvert freely.", "structures": "The lowest few forms of each molecule and the lowest path's saddles were relaxed in ωB97X-D3(BJ), in def2-TZVP with def2-SVP on C and H. So were that path's intermediates, and the reactants' complex and the deepest one where the potential binds them by over 34 kJ/mol, in one whole spin. That functional also gave the harmonic vibrations (by finite differences), the dipoles, the Mayer bond orders and the Hirshfeld charges, whose free atoms are spherical, spin-restricted Hartree–Fock ones.", "energies": "Single points on those structures in def2-TZVPD, with no counterpoise correction. ωB97M-V is the main method, and each molecule has the spin that is lowest in it. Open shells are unrestricted, and so is a singlet saddle, pair's complex or molecule with a partly filled d shell, where ωB97X-D3(BJ) finds that lower. Those states were tested for stability only in that functional, from which the others start. The d⁰ molecules of Cr, Ru and Os were tested too, unless a doubt says otherwise, but are taken as open shells only where all four functionals prefer that by 8 kJ/mol or more, since exact exchange favours it. Other singlet molecules are restricted and untested. r²SCAN has no exact exchange, and usually puts barriers too low. Spin–orbit coupling is left out, but for the levels of free O, OH and halogen atoms, which are from separate first-order PBE0 runs in our DFT code.", "CCSD(T)": "On restricted Hartree–Fock orbitals with a frozen core, in def2-TZVPP, plus MP2's change on going to def2-QZVPP. It isn't extrapolated to a complete basis. Transition metals' outer s and p shells, and the d shells of Ga to Br and In to I, are correlated in these valence bases with no counterpoise correction, which overbinds their saddles and complexes (by up to 26 kJ/mol, or 39%, in a few tests in MP2).", "thermal_terms": "Ideal gases at 1 bar, of rigid rotors with unscaled harmonic vibrations, each in one conformer. The entropy of modes under about 100 cm⁻¹ is damped by Grimme's formula. All the methods share these terms.", "rates": "Transition-state theory from the free reactants over each saddle, with Eckart's tunnelling. That is in series with their meeting, as hard spheres 5 Å across, and with the products' parting, by detailed balance with such a meeting (or for a single product, with its falling apart at kT/h). They're forward rates, in the limit of high pressure, with any complex in a steady state. An error of 10 kJ/mol changes one eightfold at 300 °C. The shared entropies' error can be tenfold too, and isn't in the spread."}, "known_errors": ["Against measurements on small molecules, ωB97M-V missed three of our five marks. Its reaction enthalpies are off by 7 kJ/mol on average (8%) in 27 cases with no transition metal, which passed, and by 20 (24%) in 14 with one, which missed. Its 16 rates of abstraction are off threefold on average, which passed. Its 12 other rates are off twentyfold, and their changes between like cases by 106%, which missed. The worst are its only two of transition metals: Ti(NMe2)4 with NH3 is ten million times too slow, for no known reason, and Fe(CO)4 with H2, which changes spin, 20,000 times too fast. Its 20 activation energies are off by 7 kJ/mol (42%), which missed. In that order CCSD(T), which lacks that Ti case, is off by 6%, 16%, elevenfold, eightfold and 21%. Four more cases have no calculated rate. Nearly all the rates are of silanes and germanes, and none is of Mo, W, Ru, Rh or Ir, nor of an exchange between centres, a silylation, an addition to an oxo or a transfer of O.", "In 47 random cases with a rate, most of them small, a separate search from other random starts gave one over ten times higher in 1 (2%), by 300,000 times, and over ten times lower in 2.", "DFT refines only the potential's lowest saddle for a stage, unless that fails. "], "molecules": {"ZnCl2": {"spin": "singlet", "reacting_bonds": ["Zn–Cl 2.08 Å, order 1.10"], "charges_e": ["Zn +0.56"], "dipole_D": 0.03, "symmetry_number": 2}, "SiCl3": {"spin": "doublet", "dipole_D": 0.59, "symmetry_number": 3}, "ZnCl": {"spin": "doublet", "charges_e": ["Zn +0.33"], "dipole_D": 2.84, "symmetry_number": 1}, "SiCl4": {"spin": "singlet", "reacting_bonds": ["Si–Cl 2.02 Å, order 1.25"], "charges_e": ["Si +0.34"], "dipole_D": 0.01, "symmetry_number": 12}}, "reaction_enthalpy_at_298_K_kJ_mol": {"ωB97M-V": -36.2, "PW6B95-D3(BJ)": -29.0, "PBE0-D3(BJ)": -27.7, "r²SCAN-D4": -21.7, "CCSD(T)": -18.3, "range": "17.9 kJ/mol, 67% of their mean size", "signs": "agree"}, "of_which_zero_point_kJ_mol": 1.9, "reaction_entropy_at_298_K_J_mol_K": -18.4, "ωB97M-V_reaction_free_energy_at_1_bar_kJ_mol": {"100 °C": -29.5, "200 °C": -28.0, "300 °C": -26.4, "400 °C": -25.0}, "paths": [{"whole_spin": "doublet", "tries": 312, "path": "The lowest found. A lower one may exist.", "stages": [{"saddle_between": "the reactants' complex and the products' complex, by descents in DFT", "imaginary_mode_cm-1": "72i", "enthalpy_over_the_free_reactants_at_298_K_kJ_mol": {"ωB97M-V": 13.8, "PW6B95-D3(BJ)": 7.5, "PBE0-D3(BJ)": 5.6, "r²SCAN-D4": 6.7, "CCSD(T)": 17.6, "range": "12.0 kJ/mol, 117% of their mean size", "signs": "agree"}, "of_which_zero_point_kJ_mol": 1.6, "entropy_at_298_K_J_mol_K": -146.7, "parting": ["Zn–Cl 2.39 Å, order 0.51"], "forming": ["Si–Cl 2.29 Å, order 0.71"], "other_bonds_between_the_two": ["Zn–Si 2.50 Å, order 0.50"], "charge_on_the_first_reactants_atoms_e": 0.06, "spin_on_them": 0.53, "structure_Å": "Zn 0.00 0.00 0.00; Cl -0.29 -1.05 -2.13; Cl -1.16 0.20 1.75; Cl 2.65 -0.97 -3.32; Si 1.71 0.03 -1.82; Cl 3.14 -0.05 -0.31; Cl 1.41 1.94 -2.46"}], "lowest_complexes_found": [{"what": "the reactants' complex", "enthalpy_over_the_free_reactants_at_298_K_kJ_mol": {"ωB97M-V": -21.9, "PW6B95-D3(BJ)": -24.8, "PBE0-D3(BJ)": -21.6, "r²SCAN-D4": -22.5, "range": "3.2 kJ/mol, 14% of their mean size", "signs": "agree"}, "entropy_at_298_K_J_mol_K": -134.6, "parting": ["Zn–Cl 2.13 Å, order 0.97"], "forming": ["Si–Cl 3.15 Å, order 0.11"], "other_bonds_between_the_two": ["Zn–Cl 2.84 Å, order 0.15", "Zn–Cl 2.83 Å, order 0.15"], "charge_on_the_first_reactants_atoms_e": -0.11, "spin_on_them": 0.06}]}], "rates": {"°C": [100, 200, 300, 400], "log10_rate_constant_cm3_per_molecule_and_s": {"ωB97M-V": [-16.1, -15.6, -15.3, -15.0], "PW6B95-D3(BJ)": [-15.2, -14.9, -14.7, -14.5], "PBE0-D3(BJ)": [-15.0, -14.7, -14.5, -14.4], "r²SCAN-D4": [-15.1, -14.8, -14.6, -14.5], "CCSD(T)": [-16.6, -16.0, -15.6, -15.3], "range": [1.6, 1.3, 1.1, 0.9]}, "ωB97M-V_log10_chance_per_collision": [-6.5, -6.1, -5.8, -5.6], "ωB97M-V_limited_at_300_°C_by": "a saddle", "ωB97M-V_tunnelling_factor_at_the_highest_saddle": [1.0, 1.0, 1.0, 1.0]}, "run_times": ["search over shapes, conformers and spins, with the learned potential OrbMol-v2, 4 runs (2 to 5 atoms): 10 to 13 s each on 4 vCPUs (AMD EPYC, Intel Xeon).", "ωB97X-D3(BJ) relaxations and vibrations, and single points in four functionals, in PySCF, 3 runs (2 to 4 atoms): 45 to 217 s each on 4 vCPUs (AMD EPYC, Intel Xeon).", "ωB97X-D3(BJ) relaxations and vibrations, and single points in four functionals, in PySCF (5 atoms): 105 s on 8 vCPUs (AMD EPYC).", "search for a reaction's path, with the learned potential OrbMol-v2, 2 runs (7 atoms): 188 to 229 s each on 16 vCPUs (AMD EPYC).", "ωB97X-D3(BJ) saddle search and vibrations, and single points in four functionals, in PySCF (7 atoms): 4,075 s on 8 vCPUs (AMD EPYC).", "ωB97X-D3(BJ) relaxation of a complex, its vibrations, and single points in four functionals, in PySCF (7 atoms): 1,384 s on 8 vCPUs (Intel Xeon).", "CCSD(T) in a triple-zeta basis, and MP2 in that and a quadruple-zeta one, in PySCF (7 atoms): 5,648 s on 32 vCPUs (AMD EPYC).", "CCSD(T) in a triple-zeta basis, and MP2 in that and a quadruple-zeta one, in PySCF, 2 runs (2 to 3 atoms): 117 to 324 s each on 4 vCPUs (Intel Xeon).", "CCSD(T) in a triple-zeta basis, and MP2 in that and a quadruple-zeta one, in PySCF, 2 runs (4 to 5 atoms): 164 to 302 s each on 8 vCPUs (AMD EPYC)."]}